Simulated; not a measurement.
{"series": "Adsorption of ZrCl4 on the hydroxylated (100) faces of Si and Ge", "what_changes": "the share of Ge", "about": "These values are gathered from the members' own records, and the series may have further members that aren't given here. A pair of members is compared in the methods that have both. The methods disagree on it if two put it in opposite orders, each by more than any stated margin, and it's otherwise too close to tell if one is within that margin. Signs are counted likewise. A percentage is null where the mean size is within the margin. Agreement between methods doesn't show that they're right.", "quantities": [{"quantity": "adsorption energy, in eV", "methods_and_checks": ["Plane-wave PAW DFT, with one adsorbate in a periodic slab's cell. A learned potential proposed the poses, r²SCAN+rVV10 relaxed the best, and the other functionals took its lowest structure, which they relaxed again on metals and left as it was elsewhere, so another form may be lower in them. Each value is for the lowest structure found in which the adsorbate stays whole, counted from the clean slab and the free adsorbate, and is negative for binding. A member that reacted in every start, or in effect in its lowest structure, is missing. Reactions weren't searched for and no barrier was calculated, so a member with no remark on a lower product may be only metastable too. Members can also differ in their cell, as each one's coverage shows, and unlike surfaces in their slab's thickness and in how fully they're ended."], "members": [{"member": "Si(100)-(2×1), with one OH and one H on each dimer, and every OH on the same side of the row", "note": "0.8 per nm²; Zr bonded to the surface's O at 2.39 Å; counted from a metastable form of the clean slab; its class is unchecked against measurements", "r²SCAN+rVV10": -1.25, "rev-vdW-DF2": -1.06, "RPBE-D3": -0.88, "HSE06-D3": -1.38, "ωB97M-V": -1.47}, {"member": "Si₀.₅Ge₀.₅(100), with OH on each dimer's Si and H on its Ge, on alternate sides of the row", "note": "0.8 per nm²; Zr bonded to the surface's O at 2.29 Å, hydrogen-bonded; its class is unchecked against measurements", "r²SCAN+rVV10": -1.21, "rev-vdW-DF2": -1.06, "RPBE-D3": -1.01, "HSE06-D3": -1.36, "ωB97M-V": -1.35}, {"member": "Ge(100)-(2×1), with one OH and one H on each dimer, and every OH on the same side of the row", "note": "0.8 per nm²; Zr bonded to the surface's O at 2.31 Å; the search also met a lower product of a reaction, at -1.70 eV in r²SCAN+rVV10; its class is unchecked against measurements", "r²SCAN+rVV10": -1.63, "rev-vdW-DF2": -1.4, "RPBE-D3": -1.21, "HSE06-D3": -1.75, "ωB97M-V": -1.84}], "agreement": {"margin": 0.05, "all methods": {"on_each_member's_sign": {"agree": 3, "disagree": 0}, "on_each_pair's_order": {"agree": 2, "disagree": 1}}, "rev-vdW-DF2 against r²SCAN+rVV10": {"on_each_member's_sign": {"agree": 3, "disagree": 0}, "on_each_pair's_order": {"agree": 2, "disagree": 0, "too_close_to_tell": 1}, "mean_difference": 0.19, "mean_absolute_difference_as_percent_of_the_mean_size": 13.9, "mean_absolute_difference_in_changes_between_members_as_percent_of_their_mean_size": 19.0}, "RPBE-D3 against r²SCAN+rVV10": {"on_each_member's_sign": {"agree": 3, "disagree": 0}, "on_each_pair's_order": {"agree": 2, "disagree": 0, "too_close_to_tell": 1}, "mean_difference": 0.33, "mean_absolute_difference_as_percent_of_the_mean_size": 24.2, "mean_absolute_difference_in_changes_between_members_as_percent_of_their_mean_size": 52.4}, "HSE06-D3 against r²SCAN+rVV10": {"on_each_member's_sign": {"agree": 3, "disagree": 0}, "on_each_pair's_order": {"agree": 2, "disagree": 0, "too_close_to_tell": 1}, "mean_difference": -0.133, "mean_absolute_difference_as_percent_of_the_mean_size": 9.8, "mean_absolute_difference_in_changes_between_members_as_percent_of_their_mean_size": 7.1}, "ωB97M-V against r²SCAN+rVV10": {"on_each_member's_sign": {"agree": 3, "disagree": 0}, "on_each_pair's_order": {"agree": 2, "disagree": 0, "too_close_to_tell": 1}, "mean_difference": -0.19, "mean_absolute_difference_as_percent_of_the_mean_size": 13.9, "mean_absolute_difference_in_changes_between_members_as_percent_of_their_mean_size": 19.0}}}]}